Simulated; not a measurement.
{"material": "Fd-3m La₂Hf₂O₇(110) on P-4m2 CdZnTe₂(100) [zincblende (110)]", "family": "junctions of semiconductors and insulators", "design": {"substrate": "CdZnTe2", "film": "La2Hf2O7", "fit": 1}, "method": "One abrupt interface between two stoichiometric slabs in vacuum, at 0 K, with the film strained to the substrate. Indices are on the axes of each space group's standard setting. Each crystal was relaxed beforehand in r²SCAN+rVV10 in VASP. The learned potential PET-MAD ranked its faces and endings, and with D3 chose the arrangement, and but for magnetic metals and some other magnets set the film's thinning and inner displacements and each slab's far face, which DFT holds as they are. r²SCAN+rVV10 in our DFT code (PAW, 480 eV, dipole correction) relaxed up to 6 Å on each side of the interface, and the same atoms of each slab alone, for up to three pairs of endings. The values are those of the pair with the highest work of separation less the cost of its two cuts, which is the potential's less what the bare slabs gain in DFT. Band edges are those of the unstrained bulk crystals in HSE06, plus any spin–orbit shift from r²SCAN in VASP, lined up by the atoms' potentials in each slab's middle, and followed to the interface along any field there.", "check_against_measurements": {"summary": "The valence offsets were compared with published measurements on 103 pairs, whatever face was measured, and the conduction offsets on 40, many of them derived from measured gaps. They were 0.91 and 0.93 eV off (root mean square). Half of the valence offsets were within 0.38 eV, but 19 missed by over 1 eV, and the worst by 3.9 eV. Sorted afterwards, those with a face that is said to be made neutral by a partly filled plane, or with a warning of a field, did no better than predicting no change, and those with a gap of over 6 eV were about 1.2 eV off. The work and the dipole are unchecked. About a fifth of the library was added after this comparison: most of its magnets, ordered alloys and semimetals, every crystal of over 24 atoms, and those with Pr, Nd or a noble gas.", "properties": {"valence offset": {"bar": "missed, with a mean error in a change of 0.92 eV, against a bar of 0.35 and 1.76 for predicting no change", "least_change_taken_as_resolved": "0.95 eV"}, "conduction offset": {"bar": "missed, with a mean error in a change of 0.70 eV, against a bar of 0.35 and 1.42 for predicting no change", "least_change_taken_as_resolved": "0.95 eV"}}}, "known_limit": "Our DFT code often warns that a k-mesh, which is shifted off Γ, lacks the crystal's symmetry. For 107 bulk crystals with that warning, the HSE06 gaps were within 0.1 eV of VASP's. Its effect on the slabs is untested.", "warnings": ["Under this face, CdZnTe₂'s ordered cell has planes with unlike shares of Cd and Zn, where a random alloy's are alike. So its bare levels and the values belong to this ordering and ending, and needn't be the alloy's.", "CdZnTe₂ is a small ordered cell, which stands for a crystal whose mixed atoms are usually disordered. Its gap and band edges may differ from a random one's by a few tenths of an eV.", "Nothing tests how far the two crystals would react in time, or whether this interface could be grown. Other faces, endings or oxygen contents can give very different values."], "caution": "Some of these results are doubtful; see the notes after them.", "substrate": {"formula": "CdZnTe2", "space_group": "P-4m2", "lattice_lengths_A": [4.431, 4.431, 6.381], "face": "(100)", "cells_in_the_ending": 1, "outer_planes_before_relaxing": "ZnTe, CdTe at 2.2 Å", "on_the_relaxed_bare_face": "each element's outermost atom lies at a depth of 0.0 Å for Te, 0.8 Å for Zn and 2.3 Å for Cd", "hse06_gap_eV": 1.53, "r2scan_rvv10_gap_without_spin_orbit_coupling_eV": 1.36, "spin_orbit_coupling_included": true, "bare_ionisation_energy_eV": 5.42, "bare_electron_affinity_eV": 3.89}, "film": {"formula": "La2Hf2O7", "space_group": "Fd-3m", "lattice_lengths_A": [10.736, 10.736, 10.736], "face": "(110)", "cells_in_the_ending": 1, "outer_planes_before_relaxing": "O₂, LaHf at 0.3 Å, O₂ at 0.7 Å, La₂Hf₂O₆ at 2.2 Å (the cut goes through a plane of O₄, and leaves it partly filled, with O₂)", "on_the_relaxed_bare_face": "each element's outermost atom lies at a depth of 0.0 Å for O, 0.2 Å for La and 0.3 Å for Hf", "note": "The lattice lengths are the unstrained crystal's, and the bare levels the strained film's.", "hse06_gap_eV": 5.9, "r2scan_rvv10_gap_without_spin_orbit_coupling_eV": 4.76, "spin_orbit_coupling_included": true, "bare_ionisation_energy_eV": 6.73, "bare_electron_affinity_eV": 0.82}, "fit": "1 cell of La₂Hf₂O₇(110) on 3 of CdZnTe₂(100), with [1-10] along [011], in 84.8 Å² and 170 atoms; the film is strained by +2.9% and +1.1% in the plane and −1.3% along its normal", "values": {"valence_offset_eV": -2.52, "conduction_offset_eV": 1.85, "work_of_separation_J_per_m2": 0.49, "shortest_distance_across_A": 1.91, "interface_dipole_eV": -1.22, "alignment": "straddling (type I), with the lower conduction edge in CdZnTe₂ and the higher valence edge in CdZnTe₂"}, "standard_errors": {}, "definitions": {"valence_offset_eV": "The film's valence edge less the substrate's.", "conduction_offset_eV": "The film's conduction edge less the substrate's.", "work_of_separation_J_per_m2": "The energy to part the interface into two relaxed slabs, with the film still strained.", "shortest_distance_across_A": "The shortest distance between an atom of the substrate and one of the film.", "interface_dipole_eV": "How far joining raises the film's levels against the substrate's, from where a common vacuum level puts them."}, "search": ["the learned potential PET-MAD, with D3's dispersion, relaxed 32 placings of 2 pairs of endings, and has a work of separation of 0.50 J/m² for this one", "CdZnTe₂ ends, before relaxing and in one cell of its face, in ZnTe, CdTe at 2.2 Å", "La₂Hf₂O₇ ends, before relaxing and in one cell of its face, in O₂, LaHf at 0.3 Å, O₂ at 0.7 Å, La₂Hf₂O₆ at 2.2 Å (the cut goes through a plane of O₄, and leaves it partly filled, with O₂)", "CdZnTe₂'s indices are on its ordered cell's axes, and its (100) is the (110) face of its parent zincblende"], "other_endings": ["in the same DFT with CdZnTe₂ ending in CdTe, ZnTe at 2.2 Å, which ranks 0.04 J/m² behind: valence offset −2.52 eV, conduction offset +1.85 eV, dipole −1.11 eV and work of separation 0.45 J/m², with a bare ionisation energy of 5.32 eV for CdZnTe₂ and O–Cd nearest across (its joined cell's furthest atom, of Cd, moved 0.73 Å)"], "bonding": "shortest distance across 1.91 Å (O–Zn, the film's atom first); contacts within 1.17 times their covalent radii and 0.7 Å of both atoms' shortest: O–Zn 2.4 per nm² at 1.91–2.00 Å, Hf–Te 1.2 per nm² at 3.13 Å, La–Te 2.4 per nm² at 3.54–3.60 Å", "structure": {"cell_A": [[4.431, 6.381, 0.0], [-8.861, 6.381, 0.0], [0.0, 0.0, 56.0]], "symbols": "Cd Te Zn Te Cd Te Zn Te Cd Te Zn Te Cd Te Zn Te Cd Te Zn Te Cd Te Zn Te Cd Te Zn Te Cd Te Zn Te Cd Te Zn Te Cd Te Zn Te Cd Te Zn Te Cd Te Zn Te Cd Te Zn Te Cd Te Zn Te Cd Te Zn Te O O La Hf O O La La Hf Hf O O O O O O O O O O La La Hf Hf O O O O La La Hf Hf O O O O O O O O O O La La Hf Hf O O O O La La Hf Hf O O O O O O O O O O La La Hf Hf O O O O La La Hf Hf O O O O O O O O O O La La Hf Hf O O O O La La Hf Hf O O O O O O O O La Hf O O", "substrate_atoms": 60, "positions_from_the_learned_potential_A": [[-4.43, 5.92, 8.31], [-2.22, 10.85, 7.59], [-2.22, 9.61, 9.89], [-4.43, 8.13, 9.95], [-4.43, 6.38, 12.16], [-2.22, 11.03, 12.16], [-2.22, 9.57, 14.37], [-4.43, 8.11, 14.37], [-4.43, 6.38, 16.59], [-2.22, 11.03, 16.59], [-2.22, 9.57, 18.8], [-4.43, 8.11, 18.8], [-4.43, 6.38, 21.02], [-2.22, 11.03, 21.02], [-2.2, 9.61, 23.28], [-4.44, 8.18, 23.12], [-4.47, 6.24, 25.1], [-2.19, 10.94, 25.64], [-2.05, 9.19, 27.79], [-4.42, 8.03, 27.23], [-4.43, 12.3, 8.31], [2.21, 4.46, 7.59], [2.21, 3.23, 9.89], [-0.0, 1.75, 9.95], [0.0, 0.0, 12.16], [2.22, 4.65, 12.16], [2.22, 3.19, 14.37], [0.0, 1.73, 14.37], [0.0, 0.0, 16.59], [2.22, 4.65, 16.59], [2.22, 3.19, 18.8], [0.0, 1.73, 18.8], [0.0, 0.0, 21.02], [2.22, 4.65, 21.02], [2.17, 3.2, 23.2], [0.03, 1.65, 23.28], [-8.82, 6.35, 25.59], [2.19, 4.74, 25.34], [2.09, 3.17, 27.37], [-0.1, 1.77, 27.75], [-0.0, 5.92, 8.31], [-2.22, 4.46, 7.59], [-2.22, 3.23, 9.89], [-0.0, 8.13, 9.95], [0.0, 6.38, 12.16], [-2.22, 4.65, 12.16], [-2.22, 3.19, 14.37], [-0.0, 8.11, 14.37], [0.0, 6.38, 16.59], [-2.22, 4.65, 16.59], [-2.22, 3.19, 18.8], [-0.0, 8.11, 18.8], [0.0, 6.38, 21.02], [-2.22, 4.65, 21.02], [-2.17, 3.13, 23.17], [-0.01, 8.1, 23.29], [0.01, 6.5, 25.63], [-2.17, 4.7, 25.31], [-2.35, 2.83, 27.06], [0.17, 7.86, 28.1], [-6.47, 8.99, 48.41], [-4.62, 11.82, 48.41], [-6.42, 6.62, 48.2], [-4.58, 9.83, 48.08], [-2.52, 10.08, 47.87], [-4.23, 7.64, 47.85], [3.31, 6.52, 46.48], [1.03, 3.31, 46.4], [-1.34, 9.77, 46.27], [-3.44, 6.7, 46.24], [-7.61, 7.22, 46.41], [1.21, 5.61, 46.3], [-1.69, 7.74, 46.24], [-5.08, 5.37, 46.51], [-5.16, 10.19, 46.28], [-1.27, 2.6, 46.37], [-2.48, 10.29, 44.77], [0.22, 9.23, 45.0], [-2.43, 5.37, 45.0], [-4.32, 7.62, 44.75], [-0.03, 6.55, 44.68], [-6.79, 6.59, 44.4], [-4.54, 9.77, 44.4], [-2.18, 3.27, 44.63], [-6.47, 9.17, 44.13], [-0.23, 3.82, 44.14], [2.37, 7.63, 44.11], [-4.64, 11.8, 44.13], [-3.36, 6.51, 42.62], [-1.14, 9.71, 42.62], [1.07, 3.33, 42.62], [3.29, 6.52, 42.62], [-1.15, 7.34, 42.62], [-5.56, 5.7, 42.62], [0.67, 1.23, 42.62], [1.48, 5.42, 42.62], [-2.96, 3.84, 42.62], [-3.75, 9.19, 42.62], [-0.24, 3.83, 41.08], [-6.47, 9.2, 41.08], [-4.66, 11.8, 41.08], [2.38, 7.61, 41.08], [-6.68, 6.52, 40.74], [-0.04, 6.52, 40.74], [-2.25, 3.33, 40.74], [-4.46, 9.7, 40.75], [0.17, 9.2, 40.41], [-2.46, 10.21, 40.41], [-4.26, 7.62, 40.41], [-2.45, 5.42, 40.41], [3.29, 6.51, 38.87], [1.07, 3.32, 38.87], [-1.14, 9.71, 38.87], [-3.36, 6.52, 38.87], [-7.8, 7.34, 38.87], [1.09, 5.7, 38.87], [-1.55, 7.61, 38.87], [-5.17, 5.42, 38.87], [-5.18, 10.22, 38.87], [-1.53, 2.81, 38.87], [-2.46, 10.21, 37.33], [0.17, 9.2, 37.34], [-2.45, 5.42, 37.34], [-4.26, 7.61, 37.33], [-0.04, 6.52, 37.0], [-6.68, 6.52, 37.0], [-4.46, 9.71, 37.0], [-2.25, 3.32, 37.0], [-6.47, 9.2, 36.66], [-0.24, 3.83, 36.66], [2.38, 7.62, 36.66], [-4.66, 11.8, 36.66], [-3.3, 6.34, 35.14], [-1.13, 9.66, 35.18], [1.05, 3.38, 35.14], [3.25, 6.53, 35.13], [-1.14, 7.3, 35.09], [-5.58, 5.64, 35.13], [0.65, 1.26, 35.14], [1.51, 5.41, 35.17], [-2.96, 3.79, 35.08], [-3.68, 9.26, 35.14], [-0.23, 3.87, 33.6], [-6.47, 9.2, 33.62], [-4.59, 11.78, 33.7], [2.38, 7.62, 33.61], [-6.84, 6.66, 33.38], [-0.04, 6.54, 33.03], [-2.16, 3.26, 33.09], [-4.51, 9.77, 33.36], [0.24, 9.14, 32.67], [-2.47, 10.21, 32.81], [-4.34, 7.52, 33.14], [-2.46, 5.36, 32.84], [3.32, 6.64, 31.11], [1.09, 3.38, 31.34], [-1.25, 9.63, 31.41], [-3.52, 6.66, 31.58], [-7.56, 7.27, 31.3], [1.24, 5.68, 31.42], [-1.72, 7.64, 31.43], [-4.94, 5.2, 31.07], [-5.19, 10.32, 31.51], [-1.25, 2.66, 31.37], [-2.34, 9.98, 29.62], [-4.54, 7.85, 30.34], [-6.5, 6.24, 29.5], [-4.57, 9.85, 29.72], [2.35, 3.48, 29.23], [-4.25, 11.84, 29.47]], "relaxed_positions_A": [[-4.43, 5.92, 8.31], [-2.22, 10.85, 7.59], [-2.22, 9.61, 9.89], [-4.43, 8.13, 9.95], [-4.43, 6.38, 12.16], [-2.22, 11.03, 12.16], [-2.22, 9.57, 14.37], [-4.43, 8.11, 14.37], [-4.43, 6.38, 16.59], [-2.22, 11.03, 16.59], [-2.22, 9.57, 18.8], [-4.43, 8.11, 18.8], [-4.43, 6.38, 21.02], [-2.22, 11.03, 21.02], [-2.21, 9.6, 23.29], [-4.45, 8.18, 23.12], [-4.51, 6.22, 25.08], [-2.21, 10.92, 25.64], [-2.08, 9.16, 27.84], [-4.44, 7.99, 27.23], [-4.43, 12.3, 8.31], [2.21, 4.46, 7.59], [2.21, 3.23, 9.89], [-0.0, 1.75, 9.95], [0.0, 0.0, 12.16], [2.22, 4.65, 12.16], [2.22, 3.19, 14.37], [0.0, 1.73, 14.37], [0.0, 0.0, 16.59], [2.22, 4.65, 16.59], [2.22, 3.19, 18.8], [0.0, 1.73, 18.8], [0.0, 0.0, 21.02], [2.22, 4.65, 21.02], [2.16, 3.2, 23.21], [0.03, 1.64, 23.29], [-8.81, 6.36, 25.61], [2.2, 4.74, 25.35], [2.09, 3.13, 27.38], [-0.12, 1.77, 27.75], [-0.0, 5.92, 8.31], [-2.22, 4.46, 7.59], [-2.22, 3.23, 9.89], [-0.0, 8.13, 9.95], [0.0, 6.38, 12.16], [-2.22, 4.65, 12.16], [-2.22, 3.19, 14.37], [0.0, 8.11, 14.37], [0.0, 6.38, 16.59], [-2.22, 4.65, 16.59], [-2.22, 3.19, 18.8], [0.0, 8.11, 18.8], [0.0, 6.38, 21.02], [-2.22, 4.65, 21.02], [-2.17, 3.12, 23.17], [-0.01, 8.1, 23.28], [0.02, 6.49, 25.61], [-2.18, 4.71, 25.3], [-2.36, 2.83, 27.04], [0.15, 7.86, 28.07], [-6.46, 9.01, 48.45], [-4.62, 11.84, 48.45], [-6.42, 6.64, 48.24], [-4.57, 9.85, 48.12], [-2.51, 10.1, 47.91], [-4.23, 7.66, 47.89], [3.31, 6.54, 46.53], [1.03, 3.33, 46.44], [-1.34, 9.79, 46.31], [-3.43, 6.72, 46.28], [-7.61, 7.24, 46.45], [1.22, 5.63, 46.34], [-1.68, 7.75, 46.28], [-5.07, 5.39, 46.55], [-5.15, 10.21, 46.32], [-1.26, 2.62, 46.41], [-2.47, 10.31, 44.81], [0.22, 9.24, 45.04], [-2.43, 5.39, 45.04], [-4.32, 7.64, 44.79], [-0.02, 6.57, 44.72], [-6.79, 6.61, 44.44], [-4.53, 9.79, 44.44], [-2.18, 3.29, 44.67], [-6.47, 9.19, 44.17], [-0.23, 3.84, 44.18], [2.37, 7.64, 44.15], [-4.64, 11.82, 44.17], [-3.35, 6.53, 42.66], [-1.14, 9.72, 42.66], [1.08, 3.35, 42.66], [3.29, 6.54, 42.66], [-1.15, 7.35, 42.66], [-5.56, 5.72, 42.66], [0.67, 1.25, 42.66], [1.48, 5.44, 42.66], [-2.96, 3.86, 42.66], [-3.74, 9.21, 42.66], [-0.24, 3.85, 41.12], [-6.47, 9.22, 41.12], [-4.66, 11.82, 41.13], [2.38, 7.63, 41.12], [-6.68, 6.53, 40.79], [-0.03, 6.54, 40.78], [-2.25, 3.35, 40.78], [-4.46, 9.72, 40.79], [0.18, 9.22, 40.45], [-2.45, 10.23, 40.45], [-4.26, 7.64, 40.45], [-2.45, 5.44, 40.45], [3.29, 6.53, 38.91], [1.08, 3.34, 38.91], [-1.14, 9.73, 38.91], [-3.35, 6.54, 38.91], [-7.8, 7.35, 38.91], [1.09, 5.72, 38.91], [-1.54, 7.63, 38.91], [-5.16, 5.44, 38.92], [-5.17, 10.24, 38.91], [-1.53, 2.83, 38.91], [-2.45, 10.23, 37.37], [0.18, 9.22, 37.38], [-2.44, 5.44, 37.38], [-4.26, 7.63, 37.37], [-0.03, 6.53, 37.04], [-6.68, 6.54, 37.04], [-4.46, 9.73, 37.04], [-2.24, 3.34, 37.04], [-6.47, 9.22, 36.7], [-0.24, 3.85, 36.7], [2.38, 7.64, 36.7], [-4.66, 11.82, 36.7], [-3.3, 6.38, 35.18], [-1.12, 9.69, 35.21], [1.05, 3.4, 35.17], [3.25, 6.55, 35.17], [-1.13, 7.33, 35.12], [-5.57, 5.67, 35.17], [0.66, 1.27, 35.16], [1.52, 5.42, 35.21], [-2.95, 3.82, 35.12], [-3.68, 9.28, 35.17], [-0.23, 3.89, 33.64], [-6.47, 9.22, 33.66], [-4.62, 11.82, 33.68], [2.37, 7.65, 33.65], [-6.8, 6.68, 33.41], [-0.04, 6.56, 33.07], [-2.15, 3.28, 33.12], [-4.51, 9.79, 33.4], [0.23, 9.17, 32.72], [-2.47, 10.24, 32.86], [-4.33, 7.56, 33.15], [-2.46, 5.39, 32.87], [3.35, 6.61, 31.27], [1.09, 3.39, 31.37], [-1.26, 9.66, 31.46], [-3.51, 6.69, 31.61], [-7.53, 7.3, 31.34], [1.26, 5.68, 31.49], [-1.72, 7.67, 31.46], [-4.96, 5.23, 31.13], [-5.18, 10.28, 31.53], [-1.24, 2.66, 31.41], [-2.33, 9.98, 29.64], [-4.51, 7.85, 30.34], [-6.49, 6.27, 29.54], [-4.57, 9.86, 29.74], [2.36, 3.46, 29.24], [-4.24, 11.84, 29.54]], "largest_force_eV_per_A": 0.06}, "notes_on_the_results": {"warnings": ["La₂Hf₂O₇'s bare levels, and so the dipole, are those of its partly filled plane, and may be far from a real surface's. So may the line-up, where the crystals hardly bond."]}, "run_times": ["structure search with the learned potential PET-MAD and D3 (170 atoms): 359 s on 16 vCPUs (Intel Xeon).", "r²SCAN+rVV10 potentials and edges of a bulk crystal in our DFT code, 2 runs (4 to 22 atoms): 5 to 9 s each on 16 vCPUs (AMD EPYC).", "HSE06 band edges of a bulk crystal in our DFT code (4 atoms): 8 s on 16 vCPUs (AMD EPYC).", "HSE06 band edges of a bulk crystal in our DFT code (22 atoms): 20 s on 60 vCPUs (AMD EPYC).", "r²SCAN+rVV10 relaxation of a slab in our DFT code, 5 runs (60 to 170 atoms): 37 to 829 s each on 16 vCPUs (AMD EPYC).", "r²SCAN+rVV10 single point of a slab in our DFT code, 5 runs (60 to 170 atoms): 50 to 346 s each on 16 vCPUs (AMD EPYC, Intel Xeon)."]}